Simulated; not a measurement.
{"series": "Guests on sites of Ga at the coherent twin boundary on (1 1 1) in zinc-blende GaSb", "what_changes": "the guest", "about": "These values are gathered from the members' own records, and the series may have further members that aren't given here. A pair of members is compared in the methods that have both. The methods disagree on it if two put it in opposite orders, each by more than any stated margin, and it's otherwise too close to tell if one is within that margin. Signs are counted likewise. A percentage is null where the mean size is within the margin. Agreement between methods doesn't show that they're right.", "quantities": [{"quantity": "the segregation energy on the site nearest the fault's middle, in eV", "methods_and_checks": [{"for": ["Be on a site of Ga, at a charge of −1", "Mg on a site of Ga, at a charge of −1", "Ca on a site of Ga, at a charge of −1", "Mn on a site of Ga, at a charge of −1", "Zn on a site of Ga, at a charge of −1", "Cd on a site of Ga, at a charge of −1"], "about": "Each energy is against a site far from the fault, and is negative where the fault binds the guest. The fault is polar: in r²SCAN an electron's potential energy steps by −0.009 eV across it, as the height rises towards the cation face. So a negative guest lies 0.009 eV higher anywhere below the fault, until free carriers screen the step. Its energies are shifted to count from the crystal on the other side, with the repeated cell's own field taken out. Every method takes r²SCAN's step, so they agree more than they otherwise would. r²SCAN relaxed a member in our DFT code, with plane waves and PAW, and any other functional is a single point on that structure, scaled to its own volume but for HSE06 and TASK. No segregation energy has been checked against a measurement."}, {"for": ["B on a site of Ga, neutral", "Al on a site of Ga, neutral", "Sc on a site of Ga, neutral", "Fe on a site of Ga, neutral", "Y on a site of Ga, neutral", "In on a site of Ga, neutral", "Sb on a site of Ga, neutral", "Tl on a site of Ga, neutral"], "about": "Each energy is against a site far from the fault, and is negative where the fault binds the guest. r²SCAN relaxed a member in our DFT code, with plane waves and PAW, and any other functional is a single point on that structure, scaled to its own volume but for HSE06 and TASK. No segregation energy has been checked against a measurement."}, {"for": ["C on a site of Ga, at a charge of +1", "Si on a site of Ga, at a charge of +1", "Ti on a site of Ga, at a charge of +1", "Ge on a site of Ga, at a charge of +1", "Zr on a site of Ga, at a charge of +1", "Sn on a site of Ga, at a charge of +1"], "about": "Each energy is against a site far from the fault, and is negative where the fault binds the guest. The fault is polar: in r²SCAN an electron's potential energy steps by −0.009 eV across it, as the height rises towards the cation face. So a positive guest lies 0.009 eV higher anywhere above the fault, until free carriers screen the step. Its energies are shifted to count from the crystal on the other side, with the repeated cell's own field taken out. Every method takes r²SCAN's step, so they agree more than they otherwise would. r²SCAN relaxed a member in our DFT code, with plane waves and PAW, and any other functional is a single point on that structure, scaled to its own volume but for HSE06 and TASK. No segregation energy has been checked against a measurement."}], "members": [{"member": "Be on a site of Ga, at a charge of −1", "r2SCAN": 0.039, "HSE06": 0.037, "PBEsol": 0.04, "r2SCAN in VASP": 0.039}, {"member": "B on a site of Ga, neutral", "r2SCAN": 0.037, "HSE06": 0.033, "PBEsol": 0.03}, {"member": "C on a site of Ga, at a charge of +1", "r2SCAN": 0.011, "HSE06": 0.009, "PBEsol": -0.002}, {"member": "Mg on a site of Ga, at a charge of −1", "r2SCAN": -0.013, "HSE06": -0.012, "PBEsol": -0.01}, {"member": "Al on a site of Ga, neutral", "r2SCAN": -0.004, "HSE06": -0.002, "PBEsol": -0.004}, {"member": "Si on a site of Ga, at a charge of +1", "r2SCAN": -0.007, "HSE06": -0.003, "PBEsol": -0.012}, {"member": "Ca on a site of Ga, at a charge of −1", "r2SCAN": -0.065, "HSE06": -0.057, "PBEsol": -0.065}, {"member": "Sc on a site of Ga, neutral", "r2SCAN": -0.064, "HSE06": -0.053, "PBEsol": -0.068}, {"member": "Ti on a site of Ga, at a charge of +1", "r2SCAN": -0.081, "HSE06": -0.066, "PBEsol": -0.094}, {"member": "Mn on a site of Ga, at a charge of −1", "r2SCAN": -0.01, "HSE06": -0.011, "PBEsol": -0.007}, {"member": "Fe on a site of Ga, neutral", "note": "In HSE06 our DFT code warned of gap_may_close. That is a numerical caution on a cell with little or no gap, and not a finding.", "r2SCAN": -0.028, "HSE06": -0.017, "PBEsol": -0.026}, {"member": "Zn on a site of Ga, at a charge of −1", "r2SCAN": 0.018, "HSE06": 0.013, "PBEsol": 0.021}, {"member": "Ge on a site of Ga, at a charge of +1", "r2SCAN": -0.015, "HSE06": -0.01, "PBEsol": -0.019}, {"member": "Y on a site of Ga, neutral", "r2SCAN": -0.083, "HSE06": -0.072, "PBEsol": -0.087}, {"member": "Zr on a site of Ga, at a charge of +1", "r2SCAN": -0.102, "HSE06": -0.088, "PBEsol": -0.114}, {"member": "Cd on a site of Ga, at a charge of −1", "r2SCAN": -0.008, "HSE06": -0.008, "PBEsol": -0.002}, {"member": "In on a site of Ga, neutral", "r2SCAN": -0.022, "HSE06": -0.019, "PBEsol": -0.019}, {"member": "Sn on a site of Ga, at a charge of +1", "r2SCAN": -0.033, "HSE06": -0.025, "PBEsol": -0.034}, {"member": "Sb on a site of Ga, neutral", "r2SCAN": -0.076, "HSE06": -0.067, "PBEsol": -0.075}, {"member": "Tl on a site of Ga, neutral", "r2SCAN": -0.029, "HSE06": -0.024, "PBEsol": -0.026}], "agreement": {"margin": 0.01, "all methods": {"on_each_member's_sign": {"agree": 13, "disagree": 0, "too_close_to_tell": 7}, "on_each_pair's_order": {"agree": 145, "disagree": 0, "too_close_to_tell": 45}}, "HSE06 against r2SCAN": {"on_each_member's_sign": {"agree": 14, "disagree": 0, "too_close_to_tell": 6}, "on_each_pair's_order": {"agree": 154, "disagree": 0, "too_close_to_tell": 36}, "mean_difference": 0.00465, "mean_absolute_difference_as_percent_of_the_mean_size": 16.2, "mean_absolute_difference_in_changes_between_members_as_percent_of_their_mean_size": 15.3}, "PBEsol against r2SCAN": {"on_each_member's_sign": {"agree": 14, "disagree": 0, "too_close_to_tell": 6}, "on_each_pair's_order": {"agree": 152, "disagree": 0, "too_close_to_tell": 38}, "mean_difference": -0.0019, "mean_absolute_difference_as_percent_of_the_mean_size": 11.8, "mean_absolute_difference_in_changes_between_members_as_percent_of_their_mean_size": 13.7}}}, {"quantity": "the segregation energy on the next site, 2.2 Å from the fault's middle, in eV", "methods_and_checks": [{"for": ["Be on a site of Ga, at a charge of −1", "Mg on a site of Ga, at a charge of −1", "Ca on a site of Ga, at a charge of −1", "Mn on a site of Ga, at a charge of −1", "Zn on a site of Ga, at a charge of −1", "Cd on a site of Ga, at a charge of −1"], "about": "Each energy is against a site far from the fault, and is negative where the fault binds the guest. The fault is polar: in r²SCAN an electron's potential energy steps by −0.009 eV across it, as the height rises towards the cation face. So a negative guest lies 0.009 eV higher anywhere below the fault, until free carriers screen the step. Its energies are shifted to count from the crystal on the other side, with the repeated cell's own field taken out. Every method takes r²SCAN's step, so they agree more than they otherwise would. r²SCAN relaxed a member in our DFT code, with plane waves and PAW, and any other functional is a single point on that structure, scaled to its own volume but for HSE06 and TASK. No segregation energy has been checked against a measurement."}, {"for": ["B on a site of Ga, neutral", "Al on a site of Ga, neutral", "Sc on a site of Ga, neutral", "Fe on a site of Ga, neutral", "Y on a site of Ga, neutral", "In on a site of Ga, neutral", "Sb on a site of Ga, neutral", "Tl on a site of Ga, neutral"], "about": "Each energy is against a site far from the fault, and is negative where the fault binds the guest. r²SCAN relaxed a member in our DFT code, with plane waves and PAW, and any other functional is a single point on that structure, scaled to its own volume but for HSE06 and TASK. No segregation energy has been checked against a measurement."}, {"for": ["C on a site of Ga, at a charge of +1", "Si on a site of Ga, at a charge of +1", "Ti on a site of Ga, at a charge of +1", "Ge on a site of Ga, at a charge of +1", "Zr on a site of Ga, at a charge of +1", "Sn on a site of Ga, at a charge of +1"], "about": "Each energy is against a site far from the fault, and is negative where the fault binds the guest. The fault is polar: in r²SCAN an electron's potential energy steps by −0.009 eV across it, as the height rises towards the cation face. So a positive guest lies 0.009 eV higher anywhere above the fault, until free carriers screen the step. Its energies are shifted to count from the crystal on the other side, with the repeated cell's own field taken out. Every method takes r²SCAN's step, so they agree more than they otherwise would. r²SCAN relaxed a member in our DFT code, with plane waves and PAW, and any other functional is a single point on that structure, scaled to its own volume but for HSE06 and TASK. No segregation energy has been checked against a measurement."}], "members": [{"member": "Be on a site of Ga, at a charge of −1", "r2SCAN": 0.015, "HSE06": 0.012, "PBEsol": 0.011, "r2SCAN in VASP": 0.015}, {"member": "B on a site of Ga, neutral", "r2SCAN": -0.009, "HSE06": -0.011, "PBEsol": -0.014}, {"member": "C on a site of Ga, at a charge of +1", "r2SCAN": -0.025, "HSE06": -0.026, "PBEsol": -0.029}, {"member": "Mg on a site of Ga, at a charge of −1", "r2SCAN": -0.009, "HSE06": -0.008, "PBEsol": -0.009}, {"member": "Al on a site of Ga, neutral", "r2SCAN": -0.008, "HSE06": -0.008, "PBEsol": -0.01}, {"member": "Si on a site of Ga, at a charge of +1", "r2SCAN": -0.01, "HSE06": -0.008, "PBEsol": -0.012}, {"member": "Ca on a site of Ga, at a charge of −1", "r2SCAN": -0.085, "HSE06": -0.075, "PBEsol": -0.077}, {"member": "Sc on a site of Ga, neutral", "r2SCAN": -0.057, "HSE06": -0.05, "PBEsol": -0.058}, {"member": "Ti on a site of Ga, at a charge of +1", "r2SCAN": -0.043, "HSE06": -0.034, "PBEsol": -0.051}, {"member": "Mn on a site of Ga, at a charge of −1", "r2SCAN": 0.0, "HSE06": -0.004, "PBEsol": 0.001}, {"member": "Fe on a site of Ga, neutral", "note": "In HSE06 our DFT code warned of gap_may_close. That is a numerical caution on a cell with little or no gap, and not a finding.", "r2SCAN": -0.011, "HSE06": -0.02, "PBEsol": -0.022}, {"member": "Zn on a site of Ga, at a charge of −1", "r2SCAN": 0.014, "HSE06": 0.012, "PBEsol": 0.014}, {"member": "Ge on a site of Ga, at a charge of +1", "r2SCAN": -0.001, "HSE06": 0.001, "PBEsol": -0.001}, {"member": "Y on a site of Ga, neutral", "r2SCAN": -0.104, "HSE06": -0.091, "PBEsol": -0.103}, {"member": "Zr on a site of Ga, at a charge of +1", "r2SCAN": -0.077, "HSE06": -0.066, "PBEsol": -0.086}, {"member": "Cd on a site of Ga, at a charge of −1", "r2SCAN": 0.0, "HSE06": 0.0, "PBEsol": 0.004}, {"member": "In on a site of Ga, neutral", "r2SCAN": -0.01, "HSE06": -0.008, "PBEsol": -0.008}, {"member": "Sn on a site of Ga, at a charge of +1", "r2SCAN": -0.007, "HSE06": -0.004, "PBEsol": -0.007}, {"member": "Sb on a site of Ga, neutral", "r2SCAN": -0.154, "HSE06": -0.144, "PBEsol": -0.147}, {"member": "Tl on a site of Ga, neutral", "r2SCAN": -0.004, "HSE06": -0.001, "PBEsol": -0.001}], "agreement": {"margin": 0.01, "all methods": {"on_each_member's_sign": {"agree": 10, "disagree": 0, "too_close_to_tell": 10}, "on_each_pair's_order": {"agree": 129, "disagree": 0, "too_close_to_tell": 61}}, "HSE06 against r2SCAN": {"on_each_member's_sign": {"agree": 10, "disagree": 0, "too_close_to_tell": 10}, "on_each_pair's_order": {"agree": 133, "disagree": 0, "too_close_to_tell": 57}, "mean_difference": 0.0026, "mean_absolute_difference_as_percent_of_the_mean_size": 14.6, "mean_absolute_difference_in_changes_between_members_as_percent_of_their_mean_size": 14.6}, "PBEsol against r2SCAN": {"on_each_member's_sign": {"agree": 10, "disagree": 0, "too_close_to_tell": 10}, "on_each_pair's_order": {"agree": 130, "disagree": 0, "too_close_to_tell": 60}, "mean_difference": -0.001, "mean_absolute_difference_as_percent_of_the_mean_size": 11.2, "mean_absolute_difference_in_changes_between_members_as_percent_of_their_mean_size": 12.3}}}]}